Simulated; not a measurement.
{"property": "segregation of a dopant, solute or vacancy to a planar fault", "host": "ZnTe", "host_structure": "zinc-blende", "fault": "coherent twin boundary on (1 1 1)", "guest": "S on a site of Te, neutral", "series": ["Guests on sites of Te at the coherent twin boundary on (1 1 1) in zinc-blende ZnTe"], "definition": "A segregation energy is that of the cell with the guest at a site, less that with it at the reference, 8.4 Å from the fault's middle. A negative one means that the fault binds the guest. The twin is a rotated one, which keeps the crystal's polarity. The record is for this charge alone, which needn't be the stable one.", "method": "r²SCAN, with plane waves and PAW, in a fixed periodic cell of 240 sites, in which the faults lie 18 Å apart and the guest 15.0 Å from its images. The learned potential PET-MAD, which knows no charge, relaxed 20 starts, with the guest or its neighbours pushed off each site. r²SCAN relaxed every atom, from each ideal site, shaken and without symmetry. The plane waves faded out smoothly about a cutoff of 360 eV, with Gaussian smearing of 0.01 eV, and energies are taken to zero width. The k-mesh was 2×2×1, shifted off Γ. The DFT code's search for lower electronic states ran on each final structure, and included magnetic ones. HSE06 and PBEsol repeated the main sites as single points on r²SCAN's structures, at 300 and 300 eV. The structures were scaled by 0.992 for PBEsol, which brings the pure host to that functional's own volume. There is no spin–orbit coupling, and no vibration or temperature. Neighbours are listed out to 3.23 Å, or to 1.22 times the nearest one's distance if that is more.", "known_errors": "No segregation energy has been checked against a measurement. Wider or longer cells moved ten guests' energies by 0.003 eV (3%) on average, and at most by 0.019. A search with about three times the starts, and harder shakes, changed one of 32 cases drawn at random by over 0.01 eV: an interstitial H, by 0.08. None of those guests had a lone pair.", "segregation_energy_on_the_site_nearest_the_fault's_middle_eV": {"r2SCAN": 0.01, "HSE06": 0.006, "PBEsol": 0.008}, "agreement": "Every method is within 0.01 of zero.", "lowest_site_near_the_fault": {"height_ang": 4.86, "segregation_energy_eV": {"r2SCAN": 0.001, "HSE06": 0.001, "PBEsol": 0.001}}, "sites": [{"height_ang": 1.33, "segregation_energy_eV": {"r2SCAN": 0.01, "HSE06": 0.006, "PBEsol": 0.008}, "r2SCAN": {"without_the_guest": {"stacking": "hexagonal", "neighbours_ang": "3 Zn at 2.649, 1 Zn at 2.657", "bader_charge_e": -0.61}, "neighbours_ang": "3 Zn at 2.411, 1 Zn at 2.416", "move_off_the_site_ang": 0.0, "bader_charge_e": -0.96, "gap_on_a_mesh_that_misses_the_band_edges_eV": 2.31}}, {"height_ang": -2.22, "segregation_energy_eV": {"r2SCAN": 0.006, "HSE06": 0.006, "PBEsol": 0.007}, "r2SCAN": {"without_the_guest": {"stacking": "cubic", "neighbours_ang": "4 Zn at 2.648", "bader_charge_e": -0.61}, "neighbours_ang": "2 Zn at 2.409, 2 Zn at 2.412", "move_off_the_site_ang": 0.01, "bader_charge_e": -0.96, "gap_on_a_mesh_that_misses_the_band_edges_eV": 2.31}}, {"height_ang": 4.86, "segregation_energy_eV": {"r2SCAN": 0.001, "HSE06": 0.001, "PBEsol": 0.001}, "r2SCAN": {"without_the_guest": {"stacking": "cubic", "neighbours_ang": "4 Zn at 2.647", "bader_charge_e": -0.61}, "neighbours_ang": "1 Zn at 2.406, 3 Zn at 2.411", "move_off_the_site_ang": 0.0, "bader_charge_e": -0.96, "gap_on_a_mesh_that_misses_the_band_edges_eV": 2.3}}, {"height_ang": -5.75, "segregation_energy_eV": {"r2SCAN": 0.0}, "r2SCAN": {"without_the_guest": {"stacking": "cubic", "neighbours_ang": "4 Zn at 2.648", "bader_charge_e": -0.61}, "neighbours_ang": "3 Zn at 2.409, 1 Zn at 2.412", "move_off_the_site_ang": 0.0, "bader_charge_e": -0.96, "gap_on_a_mesh_that_misses_the_band_edges_eV": 2.3}}, {"height_ang": 8.39, "role": "the reference", "stands_at_eV": 0.0, "r2SCAN": {"without_the_guest": {"stacking": "cubic", "neighbours_ang": "4 Zn at 2.648", "bader_charge_e": -0.61}, "neighbours_ang": "4 Zn at 2.410", "move_off_the_site_ang": 0.0, "bader_charge_e": -0.96, "gap_on_a_mesh_that_misses_the_band_edges_eV": 2.31}}], "change_in_the_fault's_energy_for_each_percent_of_those_sites_mJ_per_m2": {"about": "It's an estimate for dilute guests spread at random, with no segregation. One part sums the energies on the 3 atomic planes of Te nearest the fault, and is uncertain by about 0.1, from the reference alone. The other is from the fault's own stress, as each per cent changes the lattice by −0.119%, taken as alike along all axes.", "r2SCAN": -0.1, "its_parts": {"from_the_sites": 0.2, "from_the_lattice": -0.2}}, "relaxation_volume_at_the_reference_from_the_cell's_pressure_r2SCAN_ang3": -20.4, "clean_fault_r2SCAN": {"energy_mJ_per_m2": 10.8, "expansion_along_the_normal_ang": 0.017, "volume_for_each_site_ang3": 28.6}, "perfect_crystal_r2SCAN": {"space_group": "F-43m (216)", "unstrained_cell_to_which_the_indices_refer": {"a_ang": 6.114, "b_ang": 6.114, "c_ang": 6.114, "alpha": 90.0, "beta": 90.0, "gamma": 90.0}, "bulk_modulus_at_fixed_shape_and_sites_GPa": 50, "unstrained_gap_eV": 1.8}, "structures_r2SCAN": {"about": "The atoms are those nearest the guest, in Å from it, with z along the fault's normal.", "cell_ang": [[12.97, -7.488, 0.0], [0.0, 14.977, 0.0], [0.0, 0.0, 35.335]], "at_a_height_of_1.33_ang": ["S 0.000 0.000 0.000", "Zn 1.969 1.137 0.801", "Zn 0.000 -2.274 0.801", "Zn -1.970 1.137 0.801", "Zn 0.001 0.000 -2.416", "Te 2.128 1.229 3.467", "Te 0.000 -2.458 3.467", "Te -2.129 1.229 3.467", "Te 2.126 3.690 0.001", "Te 4.259 -0.004 0.001", "Te -2.132 -3.686 0.001", "Te 2.133 -3.686 0.001", "Te -4.259 -0.004 0.001", "Te -2.126 3.690 0.001", "Te -2.126 1.227 -3.482", "Te 2.128 1.227 -3.482", "Te 0.001 -2.456 -3.482"], "at_the_reference": ["S 0.000 0.000 0.000", "Zn -0.002 -0.001 -2.407", "Zn 1.970 1.137 0.800", "Zn 0.000 -2.274 0.800", "Zn -1.969 1.139 0.801", "Te 2.124 -1.227 -3.469", "Te 0.002 -2.457 3.467", "Te -2.127 1.229 3.467", "Te 2.129 1.229 3.467", "Te 0.000 2.453 -3.470", "Te -2.127 -1.227 -3.470", "Te -4.258 0.001 0.002", "Te 4.259 0.001 0.002", "Te -2.129 -3.689 0.002", "Te 2.130 -3.689 0.002", "Te 2.131 3.688 0.001", "Te -2.130 3.690 0.001"]}, "run_times": ["r²SCAN relaxation of the perfect crystal, in the DFT code (2 atoms): 9 s on 8 vCPUs (AMD EPYC).", "r²SCAN relaxation of a fault, with single points of it and of the perfect crystal, in the DFT code (20 atoms): 104 s on 16 vCPUs (Intel Xeon).", "a search of a guest's sites and forms on the learned potential PET-MAD (240 atoms): 118 s on 16 vCPUs (AMD EPYC).", "r²SCAN runs of the wide cell without a guest, in the DFT code, 2 runs (240 atoms): 56 to 395 s each on 16 vCPUs (AMD EPYC).", "r²SCAN relaxation and single point of a guest at one site, in the DFT code, 5 runs (240 atoms): 682 to 1,115 s each on 16 vCPUs (AMD EPYC, Intel Xeon).", "HSE06 single points on r²SCAN's structures, in the DFT code (240 atoms): 6,329 s on 32 vCPUs (AMD EPYC 9755).", "PBEsol search for the perfect crystal's volume, in the DFT code (2 atoms): 5 s on 8 vCPUs (AMD EPYC).", "PBEsol single points on r²SCAN's structures, in the DFT code, 4 runs (240 atoms): 445 to 499 s each on 16 vCPUs (AMD EPYC 9755, Intel Xeon 6975P-C)."]}